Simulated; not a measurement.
{"series": "Adsorption of the compounds MCl4 on Si(111), with one F on each top Si atom", "what_changes": "the central atom M", "about": "These values are gathered from the members' own records, and the series may have further members that aren't given here. A pair of members is compared in the methods that have both. The methods disagree on it if two put it in opposite orders, each by more than any stated margin, and it's otherwise too close to tell if one is within that margin. Signs are counted likewise. A percentage is null where the mean size is within the margin. Agreement between methods doesn't show that they're right.", "quantities": [{"quantity": "adsorption energy, in eV", "methods_and_checks": ["Plane-wave PAW DFT, with one adsorbate in a periodic slab's cell. A learned potential proposed the poses, r²SCAN+rVV10 relaxed the best, and the other functionals took its lowest structure, which they relaxed again on metals and left as it was elsewhere, so another form may be lower in them. Each value is for the lowest structure found in which the adsorbate stays whole, counted from the clean slab and the free adsorbate, and is negative for binding. A member that reacted in every start, or in effect in its lowest structure, is missing. Reactions weren't searched for and no barrier was calculated, so a member with no remark on a lower product may be only metastable too. Members can also differ in their cell, as each one's coverage shows, and unlike surfaces in their slab's thickness and in how fully they're ended."], "members": [{"member": "SiCl4", "note": "0.9 per nm²; no bond to the surface; its class is unchecked against measurements", "r²SCAN+rVV10": -0.28, "rev-vdW-DF2": -0.25, "RPBE-D3": -0.25, "HSE06-D3": -0.35, "ωB97M-V": -0.29}, {"member": "ZrCl4", "note": "0.9 per nm²; Zr partly bonded to the surface's F at 2.86 Å; the search also met a lower product of a reaction, at -0.50 eV in r²SCAN+rVV10; its class is unchecked against measurements", "r²SCAN+rVV10": -0.37, "rev-vdW-DF2": -0.29, "RPBE-D3": -0.25, "HSE06-D3": -0.47, "ωB97M-V": -0.39}, {"member": "HfCl4", "note": "0.9 per nm²; Hf partly bonded to the surface's F at 2.96 Å; the search also met a lower product of a reaction, at -0.49 eV in r²SCAN+rVV10; its class is unchecked against measurements", "r²SCAN+rVV10": -0.36, "rev-vdW-DF2": -0.29, "RPBE-D3": -0.27, "HSE06-D3": -0.46, "ωB97M-V": -0.38}], "agreement": {"margin": 0.05, "all methods": {"on_each_member's_sign": {"agree": 3, "disagree": 0}, "on_each_pair's_order": {"agree": 0, "disagree": 0, "too_close_to_tell": 3}}, "rev-vdW-DF2 against r²SCAN+rVV10": {"on_each_member's_sign": {"agree": 3, "disagree": 0}, "on_each_pair's_order": {"agree": 0, "disagree": 0, "too_close_to_tell": 3}, "mean_difference": 0.06, "mean_absolute_difference_as_percent_of_the_mean_size": 17.8, "mean_absolute_difference_in_changes_between_members_as_percent_of_their_mean_size": 55.6}, "RPBE-D3 against r²SCAN+rVV10": {"on_each_member's_sign": {"agree": 3, "disagree": 0}, "on_each_pair's_order": {"agree": 0, "disagree": 0, "too_close_to_tell": 3}, "mean_difference": 0.08, "mean_absolute_difference_as_percent_of_the_mean_size": 23.8, "mean_absolute_difference_in_changes_between_members_as_percent_of_their_mean_size": 100.0}, "HSE06-D3 against r²SCAN+rVV10": {"on_each_member's_sign": {"agree": 3, "disagree": 0}, "on_each_pair's_order": {"agree": 2, "disagree": 0, "too_close_to_tell": 1}, "mean_difference": -0.09, "mean_absolute_difference_as_percent_of_the_mean_size": 26.7, "mean_absolute_difference_in_changes_between_members_as_percent_of_their_mean_size": 33.3}, "ωB97M-V against r²SCAN+rVV10": {"on_each_member's_sign": {"agree": 3, "disagree": 0}, "on_each_pair's_order": {"agree": 2, "disagree": 0, "too_close_to_tell": 1}, "mean_difference": -0.0167, "mean_absolute_difference_as_percent_of_the_mean_size": 5.0, "mean_absolute_difference_in_changes_between_members_as_percent_of_their_mean_size": 11.1}}}]}